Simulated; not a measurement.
{"formula": "Hf6PdIn2", "space_group": "P-62m", "property": "orbital make-up of the electronic states", "method": {"name": "r²SCAN, with Löwdin's projections of the states", "program": "our DFT code", "known_error": "In our tests on 61 crystals, our DFT code and VASP agreed within 0.05 eV on a centre and 1 point on a share nine times in ten, but another choice of orbitals often changes a share by 10 to 60% of itself, and typically moves a centre by 0.1 eV, or by 0.3 for an early metal's d and 0.7 for a metal's p."}, "notes": ["Our DFT code projects the states on free atoms' orbitals, made orthogonal by Löwdin's method, and our own script averages over energy, so counts and shares are approximate.", "A shell's centre is the mean energy of the middle 80% of its filled states, over all its element's atoms, and its marks are the means around their 10% and 90% points. Its count includes its share of the bonds, so a formally empty shell has one too.", "Energies are from the Fermi level, and states are counted down to −12 eV, or −17 for Hf 5d, In 5s and In 5p. A shell may have gaps between its marks, so its centre is a mean and needn't be a level. Weight in a distant band can pull a mark far out, and the centre too.", "Densities of states are of both spins, and are converged to about 5%, except beside narrow peaks and in dips. Those at the Fermi level are averaged over about 0.1 eV, so beside a steep edge they take in its tail.", "The rest of the states lies in shells that aren't named, such as most elements' outer s, or in no orbital, as between the atoms. Most metals' empty p shells aren't projected on, so their neighbours' counts and shares take in part of that weight.", "These states are calculated without spin–orbit coupling, which would split Hf 5d and In 5p."], "structure": {"cell": {"a": 8.087, "c": 3.39}, "sites": [["Hf", "3f", 0.3932, 0, 0], ["Hf", "3g", 0.7407, 0, 0.5], ["Pd", "1a", 0, 0, 0], ["In", "2d", "1/3", "2/3", 0.5]], "relaxed_in": "r²SCAN", "starting_structure": "a guess, made by putting other elements into a known structure and scaling its cell"}, "values": {"filled_shells": {"Hf 5d": {"electrons_per_atom": 3.0, "centre_eV": -1.6, "lower_mark_eV": -4.7, "upper_mark_eV": -0.2}, "Pd 4d": {"electrons_per_atom": 9.0, "centre_eV": -4.44, "lower_mark_eV": -4.9, "upper_mark_eV": -3.2}, "In 5s": {"electrons_per_atom": 1.1, "centre_eV": -6.11, "lower_mark_eV": -7.9, "upper_mark_eV": -2.6}, "In 5p": {"electrons_per_atom": 2.5, "centre_eV": -2.49, "lower_mark_eV": -5.6, "upper_mark_eV": -0.7}}, "states_at_the_fermi_level_per_eV_per_atom": 0.71, "mean_states_per_eV_per_atom_in_ranges_from_the_fermi_level": {"−1.5 to 0 eV": 1.02, "−0.3 to 0 eV": 1.05, "0 to 0.3 eV": 0.64, "0 to 1.5 eV": 0.68}, "shares_at_the_fermi_level_percent": {"Hf 5d": 83, "In 5p": 6, "Pd 4d": 2, "In 5s": 1, "the rest": 9}, "states_at_the_fermi_level_per_eV_per_atom_of_its_element": {"Hf 5d": 0.89, "Pd 4d": 0.13, "In 5s": 0.016, "In 5p": 0.19}}, "ground_state": {"method": "r²SCAN", "program": "our DFT code", "energy_above_hull_meV_per_atom": 17, "magnetic_order": "none"}, "notes_on_the_results": {"notes": ["Within 1.5 eV of the Fermi level the density of states, per eV and atom and averaged over about 0.1 eV, is highest (1.39) at −0.65 eV. It stays above half of that from −1.58 to +0.03 eV, which reaches beyond those 1.5 eV. Within 1.5 eV of the Fermi level it is lowest (0.59) at +1.05 eV."]}, "run_times": {"this_property": ["Our DFT code, r²SCAN single point with density of states (9 atoms, 275 k-points, 1,900-point k-mesh for the density of states): 27 s on 16 vCPUs (AMD EPYC)."]}}